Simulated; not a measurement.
{"series": "Local modes of P_In(+2) across hosts", "what_changes": "the host", "about": "These values are gathered from the members' own records, and the series may have further members that aren't given here. A pair of members is compared in the methods that have both. The methods disagree on it if two put it in opposite orders, each by more than any stated margin, and it's otherwise too close to tell if one is within that margin. Signs are counted likewise. A percentage is null where the mean size is within the margin. Agreement between methods doesn't show that they're right.", "quantities": [{"quantity": "the harmonic wavenumber of the highest local vibrational mode of the defect's light atoms and their neighbours, in cm⁻¹", "methods_and_checks": ["Plane-wave PAW DFT in VASP, by finite displacements, in cells of 64 to 224 sites. Each method relaxes the defect itself, on one fixed lattice. A mode counts as local only outside the host's phonon bands, so a defect with none may still vibrate faster than one whose mode lies in a gap between them. Another method's value is for the mode that is highest in r²SCAN, though it may not be that method's own highest. It's r²SCAN's value times their ratio, which may be from a smaller cell or fewer k-points. A small v is a vacancy. For modes of heavier atoms, r²SCAN passed a check against 45 measured lines in semiconductors, with none in an oxide. It found no mode for one. Its harmonic values of the rest were 2.0% off on average and 9% at worst, and its changes between defects in one host were 8% off, with the right sign in 269 of the 270 that were over 3%. HSE06 was about 2% off, and PBEsol and RPBE 3 to 4% too low."], "members": [{"member": "bixbyite In₂O₃", "note": "In r²SCAN it lies 53% above the host's phonon bands. The light atom with the largest share is P (49%), which is nearest to O at 1.56 Å and O at 1.56 Å.", "r²SCAN": 962.0, "HSE06": 994.0, "PBEsol": 936.0, "RPBE": 927.0}, {"member": "zinc-blende InP", "note": "In r²SCAN it lies 11% above the host's phonon bands. The light atom with the largest share is P (61%), which is nearest to P at 2.27 Å and P at 2.27 Å.", "r²SCAN": 380.0, "HSE06": 397.0, "PBEsol": 369.0, "RPBE": 379.0}], "agreement": {"margin": 10.0, "all methods": {"on_each_member's_sign": {"agree": 2, "disagree": 0}, "on_each_pair's_order": {"agree": 1, "disagree": 0}}, "HSE06 against r²SCAN": {"on_each_member's_sign": {"agree": 2, "disagree": 0}, "on_each_pair's_order": {"agree": 1, "disagree": 0}, "mean_difference": 24.5, "mean_absolute_difference_as_percent_of_the_mean_size": 3.7, "mean_absolute_difference_in_changes_between_members_as_percent_of_their_mean_size": 2.6}, "PBEsol against r²SCAN": {"on_each_member's_sign": {"agree": 2, "disagree": 0}, "on_each_pair's_order": {"agree": 1, "disagree": 0}, "mean_difference": -18.5, "mean_absolute_difference_as_percent_of_the_mean_size": 2.8, "mean_absolute_difference_in_changes_between_members_as_percent_of_their_mean_size": 2.6}, "RPBE against r²SCAN": {"on_each_member's_sign": {"agree": 2, "disagree": 0}, "on_each_pair's_order": {"agree": 1, "disagree": 0}, "mean_difference": -18.0, "mean_absolute_difference_as_percent_of_the_mean_size": 2.7, "mean_absolute_difference_in_changes_between_members_as_percent_of_their_mean_size": 5.8}}}]}